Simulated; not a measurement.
{"formula": "Cu3FeCr8Se16", "space_group": "P-4m2", "property": "magnetic ground state among collinear orders", "method": {"name": "r²SCAN", "program": "dft", "known_error": "On metals of V to Ni other than oxides and halides in our tests, it told rightly whether a magnet has a net moment or is an antiferromagnet in 82 of 96, made strong magnets' net moments 14% too large on average, and gave moments to 13 of 22 that have no magnetic order. Its competing phases and elements may have used any of our builds. Put on one zero, their energies agreed within 0.13 meV per atom in nine of ten, but about one magnetic run in fifty ended in another state."}, "notes": ["The moments are spins alone, and a site's is that within a sphere whose radius is about 0.4 of its atom's shortest bond.", "A label such as Cu1 counts that element's sites, in the structure's order.", "The polarisation is averaged over about 0.1 eV.", "Moments that are too large can reverse the polarisation's sign, as they do in iron.", "In our tests r²SCAN made most magnetic metals' net moments too large, a few by over half. A weak moment can be several times too large, and even a large one may not be real.", "Without a U, r²SCAN can turn an insulating sulfide or selenide with moments into a metal, as r²SCAN did GaV₄S₈ in our tests, though most such metals had no gap in HSE06 either."], "caution": "Some of these results are doubtful; see the notes after them.", "structure": {"cell": {"a": 7.36, "c": 10.411}, "sites": [["Cu", "1a", 0, 0, 0], ["Cu", "2g", 0, 0.5, 0.2494], ["Fe", "1c", 0.5, 0.5, 0.5], ["Cr", "4j", 0.246, 0, 0.3746], ["Cr", "4k", 0.2499, 0.5, 0.8777], ["Se", "4j", 0.2342, 0, 0.6181], ["Se", "4j", 0.2644, 0, 0.1319], ["Se", "4k", 0.2351, 0.5, 0.6328], ["Se", "4k", 0.2641, 0.5, 0.117]], "relaxed_in": "r²SCAN", "starting_structure": "a guess, made by putting other elements into another crystal's structure, and relaxing or resizing it with learned potentials"}, "values": {"magnetic_order": "ferrimagnetic", "kind_of_order_is_decided_in_this_method": true, "net_moment_μB_per_formula_unit": 17.69, "magnetisation_T": 0.37, "site_moments_μB": {"Cu1": -0.17, "Cu2": -0.13, "Fe": -3.48, "Cr1": 2.85, "Cr2": 2.85, "Se1": -0.14, "Se2": -0.15, "Se3": -0.14, "Se4": -0.15}, "spin_polarisation_at_fermi_level_percent": 40, "list_of_orders": [{"order": "the ground state's order (spins opposed in none of the Cr1–Cr1 pairs at 3.59 Å, none of the Cr2–Cr2 pairs at 3.63 Å, none at 3.69 Å and all of the Cr1–Fe pairs at 4.34 Å)", "energy_meV_per_magnetic_atom": -23}, {"order": "parallel spins", "energy_meV_per_magnetic_atom": 0}, {"order": "spins opposed in half of the Cr1–Cr1 pairs at 3.59 Å, none of the Cr2–Cr2 pairs at 3.63 Å, none at 3.69 Å and 3/4 of the Cr1–Fe pairs at 4.34 Å", "energy_meV_per_magnetic_atom": 2.2}, {"order": "spins opposed in all of the Cr1–Cr1 pairs at 3.59 Å, none of the Cr2–Cr2 pairs at 3.63 Å, none at 3.69 Å and half of the Cr1–Fe pairs at 4.34 Å", "energy_meV_per_magnetic_atom": 19.9}]}, "ground_state": {"method": "r²SCAN", "program": "dft", "energy_above_hull_meV_per_atom": 1}, "notes_on_the_results": {"notes": ["By their coarse meshes of k-points, the list's energies can be several meV off.", "Spins are parallel out to 3.74 Å, and opposed in all of the Cr1–Fe pairs at 4.33 Å and in all of the Cr2–Fe pairs at 4.34 Å.", "This is the lowest state found from 64 collinear starts. The list's distances and energies, per Fe or Cr atom, are from rougher runs with fewer k-points, on the structure relaxed from parallel spins. With the two compared states relaxed and with the full k-points, this state lies 25 meV per Fe or Cr atom below parallel spins. The list leaves out further states, from +3.1 up.", "The Fe ions lie on a symmetry axis and, by a rough count from the net moment, may have their d level partly filled, and no run started from a Jahn–Teller distortion that alternates from ion to ion. So r²SCAN could have missed a gap that needs such a distortion, or an order of the orbitals or charges."]}}